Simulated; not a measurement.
{"formula": "Gd7LuO12", "space_group": "I2_12_12_1", "property": "effective masses", "method": {"name": "r²SCAN without spin–orbit coupling or phonons, as the bare bands' conductivity masses, averaged over each edge's carriers at 300 K", "program": "The DFT code and BoltzTraP2 26.3.1", "known_error": "We have no test on magnets or on bands as narrow as its holes', whose masses depend strongly on the functional, and whose real carriers often hop as small polarons."}, "notes": ["A carrier's mass is the harmonic mean over directions.", "The distance to the next band is the least at one k-point, among the states within 0.1 eV of the edge.", "A density-of-states mass is that of one band with both spins which would hold as many carriers.", "Spin–orbit coupling on its heavy atoms can change the masses markedly.", "r²SCAN puts lutetium's filled 4f level too high, so it may form the valence top here or mix into it, where a real crystal's doesn't.", "The moments are held in their order, which a real crystal may have lost at 300 K. Another order, even of nearly the same energy, can halve or double a heavy mass.", "Coordinates of k are in the reciprocal axes of the conventional cell.", "The remaining notes are on the crystal's structure and ground state.", "The gap in r²SCAN is typically 20 to 30% too narrow, by our tests.", "r²SCAN can choose the wrong magnetic order, or give one to a crystal that really has none."], "structure": {"cell": {"a": 10.739, "b": 10.742, "c": 10.755}, "sites": [["Gd", "4a", 0.0312, 0, 0.25], ["Gd", "4b", 0.25, 0.4706, 0], ["Gd", "4b", 0.25, 0.9683, 0], ["Gd", "4c", 0, 0.25, 0.0297], ["Gd", "4c", 0, 0.25, 0.5332], ["Gd", "8d", 0.2471, 0.2494, 0.7518], ["Lu", "4a", 0.5324, 0, 0.25], ["O", "8d", 0.1049, 0.3543, 0.877], ["O", "8d", 0.1107, 0.1518, 0.3794], ["O", "8d", 0.1169, 0.1055, 0.6537], ["O", "8d", 0.1215, 0.3906, 0.1502], ["O", "8d", 0.1498, 0.38, 0.6121], ["O", "8d", 0.1508, 0.1209, 0.1084]], "relaxed_in": "r²SCAN", "starting_structure": "a guess, made by putting other elements into another crystal's structure, and relaxing or resizing it with learned potentials"}, "values": {"electron_mass_mₑ": 0.64, "electron_masses_by_direction_mₑ": {"along a": 0.63, "along b": 0.64, "along c": 0.64}, "electron_density_of_states_mass_mₑ": 0.38, "effective_density_of_conduction_states_at_300_K_per_cm3": 6e+18, "conduction_bottom_at": "Γ", "distance_to_the_next_conduction_band_of_its_spin_eV": 0.45, "distance_to_the_conduction_bottom_of_the_other_spin_eV": 0.2, "hole_mass_mₑ": 9.0, "hole_masses_by_direction_mₑ": {"along c": 8.0, "along b": 8.8, "along a": 10}, "hole_density_of_states_mass_mₑ": 7.0, "effective_density_of_valence_states_at_300_K_per_cm3": 4.6e+20, "valence_top_at": "zone-boundary point k = (0, 0, 1)", "distance_to_the_next_valence_band_of_its_spin_eV": 0.0, "distance_to_the_valence_top_of_the_other_spin_eV": 0.06}, "ground_state": {"method": "r²SCAN", "program": "dft", "energy_above_hull_meV_per_atom": 4, "magnetic_order": "ferrimagnetic"}, "run_times": {"this_property": ["r²SCAN single point with band energies, 10 runs (40 atoms, 72 k-points, spin-polarised): from 1.9 min (bands at 24 k-points) to 5.8 min (bands at 104 k-points) on 16 vCPUs (AMD EPYC), summing to 45 min.", "BoltzTraP2, band interpolation and Boltzmann transport (40 atoms, 31 bands, 390 irreducible k-points): 8 s on 4 vCPUs (AMD EPYC).", "Together these used 12 vCPU-hours."]}}